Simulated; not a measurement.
{"formula": "NaH3F4", "space_group": "R-3c", "property": "orbital make-up of the electronic states", "method": {"name": "r²SCAN, with Löwdin's projections of the states", "program": "our DFT code", "known_error": "In our tests on 61 crystals, our DFT code and VASP agreed within 0.05 eV on a centre and 1 point on a share nine times in ten, but another choice of orbitals often changes a share by 10 to 60% of itself, and typically moves a centre by 0.1 eV, or by 0.3 for an early metal's d and 0.7 for a metal's p."}, "notes": ["Our DFT code projects the states on free atoms' orbitals, made orthogonal by Löwdin's method, and our own script averages over energy, so counts and shares are approximate.", "A shell's centre is the mean energy of the middle 80% of its filled states, over all its element's atoms, and its marks are the means around their 10% and 90% points. Its count includes its share of the bonds, so a formally empty shell has one too.", "What a shell has below the lowest energy that is counted, as in the 2s bands of N, O and F, is left out, so its count can be short.", "Energies are from the valence-band top, and states are counted down to −12 eV. A shell may have gaps between its marks, so its centre is a mean and needn't be a level. Weight in a distant band can pull a mark far out, and the centre too.", "The shares of the highest filled and the lowest empty state are means over any states that are degenerate with them. Those within 0.3 eV can differ, since a flatter band nearby can outweigh that state.", "The remaining notes are on the crystal's structure and ground state.", "The gap of a halide in r²SCAN is typically 25 to 35% too narrow, by our tests."], "caution": "Some of these results are doubtful; see the notes after them.", "values": {"filled_shells": {"H 1s": {"electrons_per_atom": 0.3, "centre_eV": -5.05, "lower_mark_eV": -5.4, "upper_mark_eV": -3.9}, "F 2p": {"electrons_per_atom": 5.6, "centre_eV": -1.5, "lower_mark_eV": -5.0, "upper_mark_eV": -0.4}}, "shares_within_0.3_eV_of_the_valence_band_top_percent": {"F 2p": 100}, "shares_within_0.3_eV_of_the_conduction_band_bottom_percent": {"H 1s": 17, "F 2p": 2, "the rest": 81}, "shares_of_the_highest_filled_state_percent": {"F 2p": 100}, "shares_of_the_lowest_empty_state_percent": {"H 1s": 17, "F 2p": 1, "the rest": 82}}, "structure": {"cell": {"a": 6.438, "c": 13.191}, "sites": [["Na", "6b", 0, 0, 0], ["H", "18e", 0.2116, 0, 0.25], ["F", "6a", 0, 0, 0.25], ["F", "18e", 0.3663, 0, 0.25]], "relaxed_in": "r²SCAN", "starting_structure": "a guess, made by putting other elements into another crystal's structure, and relaxing or resizing it with learned potentials"}, "ground_state": {"method": "r²SCAN", "program": "our DFT code", "energy_above_hull_meV_per_atom": 0, "magnetic_order": "none"}, "notes_on_the_results": {"notes": ["The rest of the states lies in shells that aren't named, such as most elements' outer s, or in no orbital, as between the atoms. At the conduction-band bottom it is so large that the named shells are a poor description. Most metals' empty p shells aren't projected on, so their neighbours' counts and shares take in part of that weight.", "The remaining notes are on the crystal's structure and ground state.", "The crystal's relaxation moved far from the starting structure."]}, "run_times": {"this_property": ["Our DFT code, r²SCAN single point with density of states (16 atoms, 5×5×5 k-mesh, 11×11×11 k-mesh for the density of states): 8 s on 16 vCPUs (AMD EPYC)."]}}